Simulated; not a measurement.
{"property": "local vibrational modes of a defect", "host": "4H-SiC", "formula": "SiC", "defect": "Si on a site of C paired with vanadium (V, which isn't a vacancy) on a site of Si", "symbol": "Si_C–V_Si", "charge": "0", "space_group_of_the_host": "P6_3mc", "series": ["Local modes of Si on a site of C paired with another defect, in 4H-SiC", "Local modes of Si_C–V_Si in 4H-SiC, by charge", "Local modes of Si_C–V_Si(0) across hosts"], "method": "Every value is calculated by DFT, and not measured, in the plane-wave PAW program VASP 6.6.1, and is in the meta-GGA r²SCAN unless it's under another method's name. The cell has 96 sites, on the lattice of r²SCAN in our DFT code, with one mean-value k-point, a cutoff of 500 eV and the PAW files C_GW_new, Si and V_sv_GW. Each run began with a rough one in PBEsol. The form and spin that it starts from were the lowest at this charge in HSE06, in a search of many sites, shapes and spins in our DFT code, on an earlier build, in which this charge is stable for some Fermi levels. That leaves out states whose carrier spreads into the host's bands. Such a search misses a lower form in about 4% of cases. r²SCAN relaxed that start, and moved the light atom (Si#1) by ±0.02 Å along three axes. The other force constants began as the perfect supercell's in r²SCAN, with guessed springs for new bonds. Those that a local mode needs were then calculated, by further moves along it, until at least 95% of it lay along calculated moves. That analysis is by our own code. To compare methods, the screened hybrid HSE06 and the GGAs PBEsol and RPBE were each set to relax the defect in that cell, and to move one light atom there along its stiffest axis. All keep that one lattice. Each method's own would change its values. There is no dispersion term, spin–orbit coupling, temperature or zero-point expansion of the lattice.", "lab_check": "For modes of heavier atoms, r²SCAN passed a check against 45 measured lines in semiconductors, with none in an oxide. It found no mode for one. Its harmonic values of the rest were 2.0% off on average and 9% at worst, and its changes between defects in one host were 8% off, with the right sign in 269 of the 270 that were over 3%. HSE06 was about 2% off, and PBEsol and RPBE 3 to 4% too low. Over both H and heavier atoms, 45 isotope shifts were 4.6% off. Most of the measured lines were read in abstracts, reviews and tables, and no mode in a gap of the host's bands was among them.", "known_error": "In 95 defects in oxides, nitrides and other crystals with wide gaps, a cell of about twice this size changed local modes by 0.5% on average and 2.6% at most, but for one that relaxed otherwise. A 2×2×2 k-mesh changed those of about 120 defects by 0.2% on average and 3% at most. Harder PAW files at 950 eV changed 115 defects' modes by 0.5% on average and 7% at most. Moving every atom changed three defects' by at most 0.2%. A mode near a band's edge can count as local in one cell and not in another, and one can be missed if it's weakly localised, above all in a gap, or if it lies mostly on a displaced neighbour. Under 1,000 cm⁻¹ HSE06's values, which come from its forces, are now and then rough. ", "definitions": "A local mode here lies outside the perfect crystal's phonon bands (over 1% above their top, or in a gap and 2.5% clear of them), and has at least 30% of its kinetic energy on the light atoms and their neighbours. The defect's other atoms may have modes of their own, which are given apart, and only where they were calculated and lie over 2% above the bands. The point group is that of the atoms within about 3 Å of the defect, to 0.05 Å. Modes that it makes degenerate are given as one, at their mean, since the cell's shape and its k-points can split them, and can lower the point group too. Wavenumbers are harmonic unless they're called anharmonic, and are for each element's commonest isotope. Whether a mode shows in infrared absorption or Raman scattering isn't calculated. A light atom's force constants and own wavenumbers are with every other atom held, along its three principal axes, and aren't lines of a spectrum. Its quartiles are those of the wavenumbers among which its kinetic energy along that axis is shared once all atoms move. Inside the host's bands these are rough, since they rest mostly on the perfect crystal's force constants, and are no sharp lines. A small v is a vacancy.", "structure_in_r²SCAN": {"shape": "One Si lies on a 4-fold site of C, with 3 Si at 2.18 to 2.19 Å and 1 V at 2.28 Å. One V lies 0.68 Å from a 4-fold site of Si, with 4 C at 1.91 to 2.40 Å and 2 Si at 2.28 to 2.61 Å. Those two atoms are 2.28 Å apart.", "point_group": "Cs, but within 0.15 Å of C3v", "atoms_Å": {"Si#1": "0.000 0.000 0.000", "Si#2": "1.700 -0.968 0.959", "Si#3": "-1.706 -0.968 0.956", "Si#4": "-0.003 1.970 0.951", "V#5": "0.005 -0.047 -2.277"}, "largest_force_left_eV/Å": 0.004}, "electrons_in_r²SCAN": {"net_spin_μB": 1, "moments_in_the_atoms'_spheres_μB": {"V#5": 0.78}, "least_gap_within_one_spin_at_the_k_point_eV": 0.83, "energies_of_other_net_spins_above_it_unrelaxed_eV": {"3 μB": 1.37}}, "top_of_the_host's_phonon_bands_in_r²SCAN": "956 cm⁻¹, from the force constants of a perfect cell of 160 sites. Those lack the long-range field of the longest longitudinal optical waves, which may lie higher, or in a gap. Without that field a gap among the optical bands can also close, and a mode in it then isn't listed.", "local_modes": "In r²SCAN none was found about Si#1, whose motion is shared among the host's own modes, or only weakly localised.", "light_atoms_in_r²SCAN": [{"atom": "Si#1", "neighbours_Å": {"Si#2": 2.178, "Si#3": 2.182, "Si#4": 2.187, "V#5": 2.277}, "principal_axes": [{"axis": "-0.21 0.08 -0.97", "force_constant_eV/Å²": 23.4, "own_wavenumber_cm⁻¹": 477, "quartiles_cm⁻¹": [250, 490, 600]}, {"axis": "0.95 -0.21 -0.22", "force_constant_eV/Å²": 22.5, "own_wavenumber_cm⁻¹": 468, "quartiles_cm⁻¹": [240, 420, 630]}, {"axis": "0.23 0.97 0.03", "force_constant_eV/Å²": 22.2, "own_wavenumber_cm⁻¹": 464, "quartiles_cm⁻¹": [240, 420, 620]}]}], "own_wavenumber_of_Si#1_along_its_stiffest_axis": {"by_method_cm⁻¹": {"r²SCAN": 477, "HSE06": 478, "PBEsol": 462, "RPBE": 468}, "methods'_range_as_%_of_their_mean": 3.5}, "bonds_by_method_Å": {"mean from Si#1 to Si#2, Si#3 and Si#4": {"r²SCAN": 2.182, "HSE06": 2.184, "PBEsol": 2.198, "RPBE": 2.191}}, "host_crystal": {"primitive_cell_Å": ["3.0779 0.0000 0.0000", "-1.5390 2.6655 0.0000", "0.0000 0.0000 10.0772"], "supercell_matrices": {"96 sites": [[4, 2, 0], [-2, 2, 0], [1, 2, 1]]}}, "run_times": ["r²SCAN relaxation, force constants and local modes, in VASP, in the small cell (96 atoms): 4,719 s on 16 vCPUs (Intel Xeon).", "HSE06 relaxation and displacements, in VASP, in the small cell (96 atoms): 4,726 s on 32 vCPUs (AMD EPYC).", "PBEsol relaxation and displacements, in VASP, in the small cell (96 atoms): 386 s on 16 vCPUs (Intel Xeon).", "RPBE relaxation and displacements, in VASP, in the small cell (96 atoms): 533 s on 16 vCPUs (AMD EPYC).", "r²SCAN single point at another spin, in VASP, in the small cell (96 atoms): 201 s on 16 vCPUs (Intel Xeon)."]}